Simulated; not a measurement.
{"series": "Paramagnetic pairs with Mg on a site of Ga in wurtzite GaN, at the charge +1", "what_changes": "its partner (a small v is a vacancy)", "about": "These values are gathered from the members' own records, and the series may have further members that aren't given here. A pair of members is compared in the methods that have both. The methods disagree on it if two put it in opposite orders, each by more than any stated margin, and it's otherwise too close to tell if one is within that margin. Signs are counted likewise. A percentage is null where the mean size is within the margin. Agreement between methods doesn't show that they're right.", "quantities": [{"quantity": "the principal hyperfine coupling of ⁶⁹Ga, for the shell and along the axis where it's largest in HSE06, in MHz", "methods_and_checks": ["These are calculated by DFT in VASP, in HSE06, a dielectric-dependent PBE0, r²SCAN and PBEsol, all at HSE06's static structure, with no spin–orbit coupling. Even in the hybrids, a small isotropic part can be off by tens of per cent or more for that reason, as each record's tests on radicals show. Each cell has one k-point. For the same spin density a coupling goes as 1/S. Against measured couplings, HSE06's median error in size was 7% for nuclei other than transition-metal guests' own, which passed our check, and 39% for those, which missed it: d³ and d⁵ ions were too small, and the d⁷ and d⁸ ions of Co, Ni and Cu too large."], "members": [{"member": "Mn_Ga, S = 1", "HSE06": 31.4, "DD-PBE0": 29.6, "r²SCAN": 32.6, "PBEsol": 30.9}, {"member": "v_N, S = 1/2", "note": "never the lowest charge", "HSE06": 156.0, "DD-PBE0": 157.0, "r²SCAN": 169.0, "PBEsol": 182.0}], "agreement": {"margin": 1.0, "all methods": {"on_each_member's_sign": {"agree": 2, "disagree": 0}, "on_each_pair's_order": {"agree": 1, "disagree": 0}}, "DD-PBE0 against HSE06": {"on_each_member's_sign": {"agree": 2, "disagree": 0}, "on_each_pair's_order": {"agree": 1, "disagree": 0}, "mean_difference": -0.4, "mean_absolute_difference_as_percent_of_the_mean_size": 1.5, "mean_absolute_difference_in_changes_between_members_as_percent_of_their_mean_size": 2.2}, "r²SCAN against HSE06": {"on_each_member's_sign": {"agree": 2, "disagree": 0}, "on_each_pair's_order": {"agree": 1, "disagree": 0}, "mean_difference": 7.1, "mean_absolute_difference_as_percent_of_the_mean_size": 7.6, "mean_absolute_difference_in_changes_between_members_as_percent_of_their_mean_size": 9.5}, "PBEsol against HSE06": {"on_each_member's_sign": {"agree": 2, "disagree": 0}, "on_each_pair's_order": {"agree": 1, "disagree": 0}, "mean_difference": 12.8, "mean_absolute_difference_as_percent_of_the_mean_size": 14.1, "mean_absolute_difference_in_changes_between_members_as_percent_of_their_mean_size": 21.3}}}, {"quantity": "the principal hyperfine coupling of ¹⁴N, for the shell and along the axis where it's largest in HSE06, in MHz", "methods_and_checks": ["These are calculated by DFT in VASP, in HSE06, a dielectric-dependent PBE0, r²SCAN and PBEsol, all at HSE06's static structure, with no spin–orbit coupling. Even in the hybrids, a small isotropic part can be off by tens of per cent or more for that reason, as each record's tests on radicals show. Each cell has one k-point. For the same spin density a coupling goes as 1/S. Against measured couplings, HSE06's median error in size was 7% for nuclei other than transition-metal guests' own, which passed our check, and 39% for those, which missed it: d³ and d⁵ ions were too small, and the d⁷ and d⁸ ions of Co, Ni and Cu too large."], "members": [{"member": "Mn_Ga, S = 1", "HSE06": -8.26, "DD-PBE0": -6.79, "r²SCAN": -4.75, "PBEsol": -4.36}, {"member": "v_N, S = 1/2", "note": "never the lowest charge. In PBEsol this coupling differs between the one k-point and a mesh by 25% of the larger.", "HSE06": 8.63, "DD-PBE0": 8.52, "r²SCAN": 9.85, "PBEsol": 8.29}], "agreement": {"margin": 1.0, "all methods": {"on_each_member's_sign": {"agree": 2, "disagree": 0}, "on_each_pair's_order": {"agree": 1, "disagree": 0}}, "DD-PBE0 against HSE06": {"on_each_member's_sign": {"agree": 2, "disagree": 0}, "on_each_pair's_order": {"agree": 1, "disagree": 0}, "mean_difference": 0.68, "mean_absolute_difference_as_percent_of_the_mean_size": 9.4, "mean_absolute_difference_in_changes_between_members_as_percent_of_their_mean_size": 9.4}, "r²SCAN against HSE06": {"on_each_member's_sign": {"agree": 2, "disagree": 0}, "on_each_pair's_order": {"agree": 1, "disagree": 0}, "mean_difference": 2.36, "mean_absolute_difference_as_percent_of_the_mean_size": 28.0, "mean_absolute_difference_in_changes_between_members_as_percent_of_their_mean_size": 13.6}, "PBEsol against HSE06": {"on_each_member's_sign": {"agree": 2, "disagree": 0}, "on_each_pair's_order": {"agree": 1, "disagree": 0}, "mean_difference": 1.78, "mean_absolute_difference_as_percent_of_the_mean_size": 25.1, "mean_absolute_difference_in_changes_between_members_as_percent_of_their_mean_size": 25.1}}}]}